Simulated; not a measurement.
{"material": "Fm-3m Ar(100) on Fm-3m AgCl(100)", "family": "junctions of semiconductors and insulators", "design": {"substrate": "AgCl", "film": "Ar", "fit": 1}, "method": "One abrupt interface between two stoichiometric slabs in vacuum, at 0 K, with the film strained to the substrate. Indices are on the axes of each space group's standard setting. Each crystal was relaxed beforehand in r²SCAN+rVV10 in VASP. The learned potential PET-MAD ranked its faces and endings, and with D3 chose the arrangement, and but for magnetic metals and some other magnets set the film's thinning and inner displacements and each slab's far face, which DFT holds as they are. r²SCAN+rVV10 in our DFT code (PAW, 480 eV, dipole correction) relaxed up to 6 Å on each side of the interface, and the same atoms of each slab alone, for up to three pairs of endings. The values are those of the pair with the highest work of separation less the cost of its two cuts, which is the potential's less what the bare slabs gain in DFT. Band edges are those of the unstrained bulk crystals in HSE06, plus any spin–orbit shift from r²SCAN in VASP, lined up by the atoms' potentials in each slab's middle, and followed to the interface along any field there.", "check_against_measurements": {"summary": "The valence offsets were compared with published measurements on 103 pairs, whatever face was measured, and the conduction offsets on 40, many of them derived from measured gaps. They were 0.91 and 0.93 eV off (root mean square). Half of the valence offsets were within 0.38 eV, but 19 missed by over 1 eV, and the worst by 3.9 eV. Sorted afterwards, those with a face that is said to be made neutral by a partly filled plane, or with a warning of a field, did no better than predicting no change, and those with a gap of over 6 eV were about 1.2 eV off. The work and the dipole are unchecked. About a fifth of the library was added after this comparison: most of its magnets, ordered alloys and semimetals, every crystal of over 24 atoms, and those with Pr, Nd or a noble gas.", "properties": {"valence offset": {"bar": "missed, with a mean error in a change of 0.92 eV, against a bar of 0.35 and 1.76 for predicting no change", "least_change_taken_as_resolved": "0.95 eV"}, "conduction offset": {"bar": "missed, with a mean error in a change of 0.70 eV, against a bar of 0.35 and 1.42 for predicting no change", "least_change_taken_as_resolved": "0.95 eV"}}}, "known_limit": "Our DFT code often warns that a k-mesh, which is shifted off Γ, lacks the crystal's symmetry. For 107 bulk crystals with that warning, the HSE06 gaps were within 0.1 eV of VASP's. Its effect on the slabs is untested.", "warnings": ["Nothing tests how far the two crystals would react in time, or whether this interface could be grown. Other faces, endings or oxygen contents can give very different values."], "substrate": {"formula": "AgCl", "space_group": "Fm-3m", "lattice_lengths_A": [5.502, 5.502, 5.502], "face": "(100)", "cells_in_the_ending": 1, "outer_planes_before_relaxing": "AgCl, AgCl at 2.8 Å", "on_the_relaxed_bare_face": "each element's outermost atom lies at a depth of 0.0 Å for Cl and 0.4 Å for Ag", "hse06_gap_eV": 2.36, "r2scan_rvv10_gap_without_spin_orbit_coupling_eV": 1.42, "spin_orbit_coupling_included": true, "bare_ionisation_energy_eV": 6.36, "bare_electron_affinity_eV": 4.0}, "film": {"formula": "Ar", "space_group": "Fm-3m", "lattice_lengths_A": [5.176, 5.176, 5.176], "face": "(100)", "cells_in_the_ending": 1, "outer_planes_before_relaxing": "Ar, Ar at 2.6 Å", "note": "The lattice lengths are the unstrained crystal's, and the bare levels the strained film's.", "hse06_gap_eV": 10.41, "r2scan_rvv10_gap_without_spin_orbit_coupling_eV": 9.53, "spin_orbit_coupling_included": false, "bare_ionisation_energy_eV": 10.9, "bare_electron_affinity_eV": 0.49}, "fit": "9 cells of Ar(100) on 8 of AgCl(100), with [01-1] along [001], in 121.1 Å² and 191 atoms; the film is strained by +0.2% and +0.2% in the plane and −0.1% along its normal", "values": {"valence_offset_eV": -4.78, "conduction_offset_eV": 3.27, "work_of_separation_J_per_m2": 0.14, "shortest_distance_across_A": 3.45, "interface_dipole_eV": -0.24, "alignment": "straddling (type I), with the lower conduction edge in AgCl and the higher valence edge in AgCl"}, "standard_errors": {}, "definitions": {"valence_offset_eV": "The film's valence edge less the substrate's.", "conduction_offset_eV": "The film's conduction edge less the substrate's.", "work_of_separation_J_per_m2": "The energy to part the interface into two relaxed slabs, with the film still strained.", "shortest_distance_across_A": "The shortest distance between an atom of the substrate and one of the film.", "interface_dipole_eV": "How far joining raises the film's levels against the substrate's, from where a common vacuum level puts them."}, "search": ["the learned potential PET-MAD, with D3's dispersion, relaxed 32 placings, and has a work of separation of 0.10 J/m² for this one", "AgCl ends, before relaxing and in one cell of its face, in AgCl, AgCl at 2.8 Å"], "other_endings": [], "bonding": "shortest distance across 3.45 Å (Ar–Ag, the film's atom first); contacts within 1.17 times their covalent radii and 0.7 Å of both atoms' shortest: none", "structure": {"cell_A": [[7.781, 7.781, 0.0], [-7.781, 7.781, 0.0], [0.0, 0.0, 53.76]], "symbols": "Ag Cl Ag Cl Ag Cl Ag Cl Ag Cl Ag Cl Ag Cl Ag Cl Ag Cl Ag Cl Ag Cl Ag Cl Ag Cl Ag Cl Ag Cl Ag Cl Ag Cl Ag Cl Ag Cl Ag Cl Ag Cl Ag Cl Ag Cl Ag Cl Ag Cl Ag Cl Ag Cl Ag Cl Ag Cl Ag Cl Ag Cl Ag Cl Ag Cl Ag Cl Ag Cl Ag Cl Ag Cl Ag Cl Ag Cl Ag Cl Ag Cl Ag Cl Ag Cl Ag Cl Ag Cl Ag Cl Ag Cl Ag Cl Ag Cl Ag Cl Ag Cl Ag Cl Ag Cl Ag Cl Ag Cl Ag Cl Ag Cl Ag Cl Ag Cl Ag Cl Ag Cl Ag Cl Ag Cl Ag Cl Ar Ar Ar Ar Ar Ar Ar Ar Ar Ar Ar Ar Ar Ar Ar Ar Ar Ar Ar Ar Ar Ar Ar Ar Ar Ar Ar Ar Ar Ar Ar Ar Ar Ar Ar Ar Ar Ar Ar Ar Ar Ar Ar Ar Ar Ar Ar Ar Ar Ar Ar Ar Ar Ar Ar Ar Ar Ar Ar Ar Ar Ar Ar", "substrate_atoms": 128, "positions_from_the_learned_potential_A": [[-1.94, 5.86, 7.43], [-3.88, 3.92, 7.22], [-3.87, 3.91, 10.0], [-1.92, 5.86, 10.13], [-1.95, 5.84, 12.85], [-3.89, 3.89, 12.85], [-3.89, 3.89, 15.6], [-1.95, 5.84, 15.6], [-1.95, 5.84, 18.35], [-3.89, 3.89, 18.35], [-3.89, 3.89, 21.1], [-1.95, 5.84, 21.1], [-1.95, 5.84, 23.96], [3.87, 11.67, 23.79], [3.86, 10.76, 26.37], [-1.91, 5.34, 26.68], [-1.94, 9.75, 7.43], [-3.88, 7.81, 7.22], [-3.87, 7.8, 10.0], [-1.92, 9.75, 10.13], [-1.95, 9.73, 12.85], [-3.89, 7.78, 12.85], [-3.89, 7.78, 15.6], [-1.95, 9.73, 15.6], [-1.95, 9.73, 18.35], [-3.89, 7.78, 18.35], [-3.89, 7.78, 21.1], [-1.95, 9.73, 21.1], [-1.94, 9.73, 23.98], [-3.92, 7.79, 23.79], [-3.95, 6.84, 26.36], [-1.94, 9.22, 26.71], [1.95, 1.97, 7.43], [0.01, 0.03, 7.22], [-7.76, 7.8, 10.0], [1.97, 1.97, 10.13], [1.95, 1.95, 12.85], [0.0, 0.0, 12.85], [0.0, 0.0, 15.6], [1.95, 1.95, 15.6], [1.95, 1.95, 18.35], [0.0, 0.0, 18.35], [0.0, 0.0, 21.1], [1.95, 1.95, 21.1], [1.94, 1.96, 24.13], [-7.76, 7.77, 23.8], [0.06, 14.67, 26.42], [-5.82, 8.59, 26.81], [1.95, 5.86, 7.43], [0.01, 3.92, 7.22], [0.02, 3.91, 10.0], [1.97, 5.86, 10.13], [1.95, 5.84, 12.85], [0.0, 3.89, 12.85], [0.0, 3.89, 15.6], [1.95, 5.84, 15.6], [1.95, 5.84, 18.35], [0.0, 3.89, 18.35], [0.0, 3.89, 21.1], [1.95, 5.84, 21.1], [1.95, 5.85, 24.13], [0.04, 3.88, 23.79], [0.08, 3.0, 26.4], [1.97, 4.73, 26.83], [1.95, 9.75, 7.43], [0.01, 7.81, 7.22], [0.02, 7.8, 10.0], [1.97, 9.75, 10.13], [1.95, 9.73, 12.85], [0.0, 7.78, 12.85], [0.0, 7.78, 15.6], [1.95, 9.73, 15.6], [1.95, 9.73, 18.35], [0.0, 7.78, 18.35], [0.0, 7.78, 21.1], [1.95, 9.73, 21.1], [1.94, 9.74, 24.11], [0.02, 7.77, 23.8], [0.07, 6.9, 26.41], [1.97, 8.62, 26.78], [-5.83, 5.86, 7.43], [0.01, 11.7, 7.22], [0.02, 11.69, 10.0], [-5.81, 5.86, 10.13], [-5.84, 5.84, 12.85], [-0.0, 11.67, 12.85], [-0.0, 11.67, 15.6], [-5.84, 5.84, 15.6], [-5.84, 5.84, 18.35], [-0.0, 11.67, 18.35], [-0.0, 11.67, 21.1], [-5.84, 5.84, 21.1], [-5.84, 5.85, 24.11], [0.02, 11.66, 23.8], [0.05, 10.77, 26.4], [1.97, 12.48, 26.77], [5.84, 5.86, 7.43], [3.9, 3.92, 7.22], [-3.87, 11.69, 10.0], [5.86, 5.86, 10.13], [5.84, 5.84, 12.85], [3.89, 3.89, 12.85], [3.89, 3.89, 15.6], [5.84, 5.84, 15.6], [5.84, 5.84, 18.35], [3.89, 3.89, 18.35], [3.89, 3.89, 21.1], [5.84, 5.84, 21.1], [5.83, 5.83, 23.98], [3.87, 3.89, 23.81], [-3.95, 10.76, 26.42], [-1.92, 13.12, 26.72], [-1.94, 1.97, 7.43], [3.9, 7.81, 7.22], [3.91, 7.8, 10.0], [-1.92, 1.97, 10.13], [-1.95, 1.95, 12.85], [3.89, 7.78, 12.85], [3.89, 7.78, 15.6], [-1.95, 1.95, 15.6], [-1.95, 1.95, 18.35], [3.89, 7.78, 18.35], [3.89, 7.78, 21.1], [-1.95, 1.95, 21.1], [-1.94, 1.95, 23.96], [3.87, 7.78, 23.8], [3.85, 6.86, 26.38], [5.86, 9.24, 26.68], [1.57, 7.76, 46.54], [4.17, 7.77, 43.81], [1.58, 7.78, 41.03], [4.17, 7.78, 38.44], [1.58, 7.78, 35.85], [4.06, 7.91, 33.01], [0.87, 7.51, 30.17], [4.16, 10.35, 46.54], [-1.02, 2.58, 43.81], [4.17, 10.37, 41.03], [-1.01, 2.59, 38.44], [4.17, 10.37, 35.85], [-1.17, 2.71, 33.26], [3.56, 10.38, 30.02], [-1.03, 5.17, 46.54], [1.58, 5.18, 43.81], [-1.01, 5.18, 41.03], [1.58, 5.18, 38.44], [-1.01, 5.18, 35.85], [1.78, 5.01, 32.85], [-0.68, 4.22, 30.06], [4.16, 5.17, 46.54], [-1.02, 12.96, 43.81], [4.17, 5.18, 41.03], [-1.01, 12.96, 38.44], [4.17, 5.18, 35.85], [-1.06, 13.13, 33.09], [4.17, 5.71, 30.09], [6.75, 7.76, 46.54], [-6.2, 7.77, 43.81], [6.77, 7.78, 41.03], [-6.2, 7.78, 38.44], [6.77, 7.78, 35.85], [-6.24, 8.07, 32.92], [6.7, 8.31, 30.23], [1.57, 2.57, 46.54], [-3.61, 10.36, 43.81], [1.58, 2.59, 41.03], [-3.61, 10.37, 38.44], [1.58, 2.59, 35.85], [-3.32, 10.25, 33.11], [-5.22, 10.23, 30.03], [-1.03, 10.35, 46.54], [1.58, 10.36, 43.81], [-1.01, 10.37, 41.03], [1.58, 10.37, 38.44], [-1.01, 10.37, 35.85], [1.13, 10.0, 32.86], [-1.24, 10.71, 30.1], [1.57, 12.95, 46.54], [-3.61, 5.18, 43.81], [1.58, 12.96, 41.03], [-3.61, 5.18, 38.44], [1.58, 12.96, 35.85], [-4.11, 5.01, 32.89], [1.2, 13.43, 30.23], [-3.62, 7.76, 46.54], [-1.02, 7.77, 43.81], [-3.61, 7.78, 41.03], [-1.01, 7.78, 38.44], [-3.61, 7.78, 35.85], [-1.3, 7.37, 33.02], [-3.21, 7.1, 29.93]], "relaxed_positions_A": [[-1.94, 5.86, 7.43], [-3.88, 3.92, 7.22], [-3.87, 3.91, 10.0], [-1.92, 5.86, 10.13], [-1.95, 5.84, 12.85], [-3.89, 3.89, 12.85], [-3.89, 3.89, 15.6], [-1.95, 5.84, 15.6], [-1.95, 5.84, 18.35], [-3.89, 3.89, 18.35], [-3.89, 3.89, 21.1], [-1.95, 5.84, 21.1], [-1.94, 5.78, 23.86], [3.87, 11.63, 23.8], [3.86, 10.84, 26.43], [-1.92, 5.45, 26.62], [-1.94, 9.75, 7.43], [-3.88, 7.81, 7.22], [-3.87, 7.8, 10.0], [-1.92, 9.75, 10.13], [-1.95, 9.73, 12.85], [-3.89, 7.78, 12.85], [-3.89, 7.78, 15.6], [-1.95, 9.73, 15.6], [-1.95, 9.73, 18.35], [-3.89, 7.78, 18.35], [-3.89, 7.78, 21.1], [-1.95, 9.73, 21.1], [-1.94, 9.67, 23.87], [-3.92, 7.75, 23.81], [-3.96, 6.93, 26.42], [-1.95, 9.32, 26.65], [1.95, 1.97, 7.43], [0.01, 0.03, 7.22], [-7.76, 7.8, 10.0], [1.97, 1.97, 10.13], [1.95, 1.95, 12.85], [0.0, 0.0, 12.85], [0.0, 0.0, 15.6], [1.95, 1.95, 15.6], [1.95, 1.95, 18.35], [0.0, 0.0, 18.35], [0.0, 0.0, 21.1], [1.95, 1.95, 21.1], [1.95, 1.91, 24.1], [-7.75, 7.72, 23.82], [0.06, 14.74, 26.47], [-5.84, 8.63, 26.82], [1.95, 5.86, 7.43], [0.01, 3.92, 7.22], [0.02, 3.91, 10.0], [1.97, 5.86, 10.13], [1.95, 5.84, 12.85], [0.0, 3.89, 12.85], [0.0, 3.89, 15.6], [1.95, 5.84, 15.6], [1.95, 5.84, 18.35], [0.0, 3.89, 18.35], [0.0, 3.89, 21.1], [1.95, 5.84, 21.1], [1.95, 5.81, 24.09], [0.05, 3.84, 23.83], [0.09, 3.08, 26.47], [1.96, 4.77, 26.87], [1.95, 9.75, 7.43], [0.01, 7.81, 7.22], [0.02, 7.8, 10.0], [1.97, 9.75, 10.13], [1.95, 9.73, 12.85], [0.0, 7.78, 12.85], [0.0, 7.78, 15.6], [1.95, 9.73, 15.6], [1.95, 9.73, 18.35], [0.0, 7.78, 18.35], [0.0, 7.78, 21.1], [1.95, 9.73, 21.1], [1.95, 9.7, 24.08], [0.04, 7.73, 23.82], [0.09, 6.97, 26.46], [1.97, 8.67, 26.8], [-5.83, 5.86, 7.43], [0.01, 11.7, 7.22], [0.02, 11.69, 10.0], [-5.81, 5.86, 10.13], [-5.84, 5.84, 12.85], [0.0, 11.67, 12.85], [0.0, 11.67, 15.6], [-5.84, 5.84, 15.6], [-5.84, 5.84, 18.35], [0.0, 11.67, 18.35], [0.0, 11.67, 21.1], [-5.84, 5.84, 21.1], [-5.83, 5.8, 24.08], [0.03, 11.62, 23.81], [0.06, 10.85, 26.45], [1.96, 12.53, 26.79], [5.84, 5.86, 7.43], [3.9, 3.92, 7.22], [-3.87, 11.69, 10.0], [5.86, 5.86, 10.13], [5.84, 5.84, 12.85], [3.89, 3.89, 12.85], [3.89, 3.89, 15.6], [5.84, 5.84, 15.6], [5.84, 5.84, 18.35], [3.89, 3.89, 18.35], [3.89, 3.89, 21.1], [5.84, 5.84, 21.1], [5.84, 5.78, 23.89], [3.86, 3.85, 23.83], [-3.96, 10.85, 26.47], [-1.92, 13.21, 26.69], [-1.94, 1.97, 7.43], [3.9, 7.81, 7.22], [3.91, 7.8, 10.0], [-1.92, 1.97, 10.13], [-1.95, 1.95, 12.85], [3.89, 7.78, 12.85], [3.89, 7.78, 15.6], [-1.95, 1.95, 15.6], [-1.95, 1.95, 18.35], [3.89, 7.78, 18.35], [3.89, 7.78, 21.1], [-1.95, 1.95, 21.1], [-1.93, 1.89, 23.88], [3.88, 7.73, 23.82], [3.84, 6.94, 26.44], [5.87, 9.34, 26.65], [1.47, 7.74, 46.24], [4.08, 7.75, 43.51], [1.49, 7.76, 40.73], [4.08, 7.76, 38.14], [1.49, 7.76, 35.56], [4.03, 7.89, 32.89], [0.86, 7.52, 30.04], [4.06, 10.33, 46.24], [-1.11, 2.56, 43.51], [4.08, 10.35, 40.73], [-1.11, 2.57, 38.14], [4.08, 10.35, 35.56], [-1.13, 2.66, 33.04], [3.59, 10.39, 29.85], [-1.12, 5.14, 46.24], [1.48, 5.15, 43.51], [-1.11, 5.16, 40.73], [1.49, 5.16, 38.14], [-1.11, 5.16, 35.56], [1.65, 5.06, 32.79], [-0.73, 4.26, 29.88], [4.06, 5.14, 46.24], [-1.11, 12.93, 43.51], [4.08, 5.16, 40.73], [-1.11, 12.94, 38.14], [4.08, 5.16, 35.56], [-1.08, 13.1, 32.88], [4.15, 5.72, 29.99], [6.66, 7.74, 46.24], [-6.3, 7.75, 43.51], [6.67, 7.76, 40.73], [-6.3, 7.76, 38.14], [6.67, 7.76, 35.56], [-6.2, 7.95, 32.88], [6.75, 8.3, 30.11], [1.47, 2.55, 46.24], [-3.71, 10.34, 43.51], [1.49, 2.57, 40.73], [-3.7, 10.35, 38.14], [1.49, 2.57, 35.56], [-3.45, 10.32, 32.98], [-5.28, 10.25, 29.95], [-1.12, 10.33, 46.24], [1.48, 10.34, 43.51], [-1.11, 10.35, 40.73], [1.49, 10.35, 38.14], [-1.11, 10.35, 35.56], [1.21, 10.19, 32.79], [-1.25, 10.65, 30.0], [1.47, 12.92, 46.24], [-3.71, 5.15, 43.51], [1.49, 12.94, 40.73], [-3.7, 5.16, 38.14], [1.49, 12.94, 35.56], [-3.96, 5.02, 32.82], [1.25, 13.36, 30.17], [-3.72, 7.74, 46.24], [-1.11, 7.75, 43.51], [-3.7, 7.76, 40.73], [-1.11, 7.76, 38.14], [-3.7, 7.76, 35.56], [-1.22, 7.47, 32.92], [-3.23, 7.19, 29.78]], "largest_force_eV_per_A": 0.036}, "run_times": ["structure search with the learned potential PET-MAD and D3 (191 atoms): 334 s on 16 vCPUs (AMD EPYC).", "r²SCAN+rVV10 potentials and edges of a bulk crystal in our DFT code, 2 runs (1 to 2 atoms): 7 to 9 s each on 16 vCPUs (Intel Xeon).", "HSE06 band edges of a bulk crystal in our DFT code, 2 runs (1 to 2 atoms): 5 to 9 s each on 16 vCPUs (AMD EPYC, Intel Xeon).", "r²SCAN+rVV10 relaxation of a slab in our DFT code, 3 runs (63 to 191 atoms): 55 to 637 s each on 16 vCPUs (AMD EPYC, Intel Xeon).", "r²SCAN+rVV10 single point of a slab in our DFT code, 3 runs (63 to 191 atoms): 15 to 225 s each on 16 vCPUs (AMD EPYC, Intel Xeon)."]}